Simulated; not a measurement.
{"formula": "BaSrGeO4", "space_group": "P2_12_12_1", "property": "elastic stiffness", "method": {"name": "r²SCAN, from the stresses under strains of about 1% with the atoms relaxed, at 0 K", "program": "dft", "known_error": "In our tests of r²SCAN on semiconductors and insulators without moments, the bulk modulus was typically 6% from the measured one (167 crystals), and the shear modulus 4%, mostly too high (57)."}, "notes": ["The constants are the independent ones, in Voigt's notation, with x along a and y in the plane of a and b.", "The first three moduli are a polycrystal's, as Hill's means of Reuss's and Voigt's bounds, and they give the sound speeds and the Debye temperature. The hydrostatic bulk modulus is a single crystal's, in the limit of zero pressure. The minimum conductivity is Cahill's estimate of what vibrations alone would carry in the same solid fully disordered, at high temperature, and isn't the crystal's.", "An elastically stable crystal can still have unstable vibrations.", "The remaining notes are on the crystal's structure and ground state.", "The gap in r²SCAN is typically 20 to 30% too narrow, by our tests."], "values": {"bulk_modulus_GPa": 79.4, "shear_modulus_GPa": 43.7, "young_modulus_GPa": 111, "poisson_ratio": 0.27, "elastically_stable": true, "elastic_constants_GPa": {"C11": 142, "C12": 39.8, "C13": 47.4, "C22": 152, "C23": 49.1, "C33": 148, "C44": 39.0, "C55": 47.5, "C66": 33.0}, "density_g_per_cm3": 5.47, "hydrostatic_bulk_modulus_GPa": 79.3, "bulk_modulus_bounds_GPa": [79.3, 79.5], "shear_modulus_bounds_GPa": [43.0, 44.3], "universal_anisotropy_index": 0.16, "bulk_over_shear_modulus": 1.82, "young_moduli_along_x_y_z_GPa": [123, 132, 123], "linear_compressibilities_along_x_y_z_per_TPa": [4.58, 4.1, 3.93], "longitudinal_sound_speed_km_per_s": 5.02, "transverse_sound_speed_km_per_s": 2.83, "mean_sound_speed_km_per_s": 3.14, "debye_temperature_K": 374, "minimum_lattice_thermal_conductivity_W_per_m_K": 0.95}, "structure": {"cell": {"a": 5.917, "b": 7.406, "c": 10.024}, "sites": [["Ba", "4a", 0.0153, 0.0851, 0.419], ["Sr", "4a", 0.018, 0.2475, 0.7995], ["Ge", "4a", 0.0163, 0.5301, 0.4166], ["O", "4a", 0.0049, 0.4154, 0.5713], ["O", "4a", 0.0954, 0.7538, 0.4447], ["O", "4a", 0.2385, 0.4377, 0.3217], ["O", "4a", 0.2376, 0.9879, 0.169]], "relaxed_in": "r²SCAN", "starting_structure": "a guess, made by putting other elements into another crystal's structure, and relaxing or resizing it with learned potentials"}, "ground_state": {"method": "r²SCAN", "program": "dft", "energy_above_hull_meV_per_atom": 0, "magnetic_order": "none"}, "run_times": {"this_property": ["r²SCAN relaxation in a fixed cell for the elastic constants, 7 runs (28 atoms, 54 k-points): from 20 s (3 steps) to 68 s (6 steps) on 16 vCPUs (AMD EPYC), summing to 4.9 min."]}}